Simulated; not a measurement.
{"series": "Wet etching by F⁻ with NH₄⁺, with 3 further water molecules: Ge–H, with SiH₃ or GeH₃ on the centre", "what_changes": "the number of GeH₃ groups on the centre", "about": "These values are gathered from the members' own records, and the series may have further members that aren't given here. A pair of members is compared in the methods that have both. The methods disagree on it if two put it in opposite orders, each by more than any stated margin, and it's otherwise too close to tell if one is within that margin. Signs are counted likewise. A percentage is null where the mean size is within the margin. Agreement between methods doesn't show that they're right.", "quantities": [{"quantity": "the free-energy barrier at 25 °C, in kJ/mol, as the largest rise from the separate reactants, their complex or an intermediate", "methods_and_checks": ["Each cluster is a free molecule, whose name gives the bond that breaks after a dash, or as atoms 1 and 2 of its SMILES, and one step's rate isn't a film's etch rate. The functionals' values are def2-TZVPD single points by PySCF 2.15.1, in SMD water unless another continuum is named, on B3LYP-D4's structures, which a learned potential proposed, and with B3LYP-D4's vibrations. Any CCSD(T) is Psi4 1.11's DLPNO, with MP2's correction to the basis limit and ωB97M-V's solvation. The separate reactants are the cluster alone, and the etchant with its waters, each at 1 mol/L but for water, which is pure. Every method's barrier is along the path whose top is the lowest found by ωB97M-V, though it may start from a minimum beside that path, and every method's highest free energy is on that same path, which needn't be the lowest by the other methods. These calculations missed their check against measurements. ωB97M-V's barriers are 13 kJ/mol (17%) off on average for molecules in water, and order 49 of 53 clearly different pairs rightly, but its differences are about as far off as the measured ones are large. Against films' etch rates it's 27 kJ/mol (30%) off for Si, Ge and their compounds, and 44 (54%) too low for metals' oxides. It orders only 24 of 35 clear pairs of films rightly, and wrongly makes nitride faster than silica in dilute HF, and Ge slower than Si in H₂O₂.", "The etchant's parts start together, and the cost of bringing them together from a dilute bath is left out."], "members": [{"member": "Ge(SiH₃)₃–H", "note": "Direct. Its zero leaves out the coming together of F⁻ and NH₄⁺ from a dilute bath, whose free energy is −6 kJ/mol by ωB97M-V at 1 mol/L, from three waters round each.", "ωB97M-V": 164.3, "PBE0-D3(BJ)": 158.1, "r²SCAN-D4": 148.7, "LC-ωPBE-D3(BJ)": 173.3, "ωB97M-V in C-PCM": 163.0}, {"member": "Ge(GeH₃)₃–H", "note": "Direct. Its zero leaves out the coming together of F⁻ and NH₄⁺ from a dilute bath, whose free energy is −6 kJ/mol by ωB97M-V at 1 mol/L, from three waters round each.", "ωB97M-V": 162.0, "PBE0-D3(BJ)": 154.1, "r²SCAN-D4": 144.7, "LC-ωPBE-D3(BJ)": 169.6, "ωB97M-V in C-PCM": 164.2}], "agreement": {"margin": 4.0, "all methods": {"on_each_member's_sign": {"agree": 2, "disagree": 0}, "on_each_pair's_order": {"agree": 0, "disagree": 0, "too_close_to_tell": 1}}, "PBE0-D3(BJ) against ωB97M-V": {"on_each_member's_sign": {"agree": 2, "disagree": 0}, "on_each_pair's_order": {"agree": 0, "disagree": 0, "too_close_to_tell": 1}, "mean_difference": -7.05, "mean_absolute_difference_as_percent_of_the_mean_size": 4.3, "mean_absolute_difference_in_changes_between_members_as_percent_of_their_mean_size": null}, "r²SCAN-D4 against ωB97M-V": {"on_each_member's_sign": {"agree": 2, "disagree": 0}, "on_each_pair's_order": {"agree": 0, "disagree": 0, "too_close_to_tell": 1}, "mean_difference": -16.5, "mean_absolute_difference_as_percent_of_the_mean_size": 10.1, "mean_absolute_difference_in_changes_between_members_as_percent_of_their_mean_size": null}, "LC-ωPBE-D3(BJ) against ωB97M-V": {"on_each_member's_sign": {"agree": 2, "disagree": 0}, "on_each_pair's_order": {"agree": 0, "disagree": 0, "too_close_to_tell": 1}, "mean_difference": 8.3, "mean_absolute_difference_as_percent_of_the_mean_size": 5.1, "mean_absolute_difference_in_changes_between_members_as_percent_of_their_mean_size": null}, "ωB97M-V in C-PCM against ωB97M-V": {"on_each_member's_sign": {"agree": 2, "disagree": 0}, "on_each_pair's_order": {"agree": 0, "disagree": 0, "too_close_to_tell": 1}, "mean_difference": 0.45, "mean_absolute_difference_as_percent_of_the_mean_size": 1.1, "mean_absolute_difference_in_changes_between_members_as_percent_of_their_mean_size": null}}}, {"quantity": "the path's highest free energy above the separate reactants at 25 °C, in kJ/mol", "methods_and_checks": ["Each cluster is a free molecule, whose name gives the bond that breaks after a dash, or as atoms 1 and 2 of its SMILES, and one step's rate isn't a film's etch rate. The functionals' values are def2-TZVPD single points by PySCF 2.15.1, in SMD water unless another continuum is named, on B3LYP-D4's structures, which a learned potential proposed, and with B3LYP-D4's vibrations. Any CCSD(T) is Psi4 1.11's DLPNO, with MP2's correction to the basis limit and ωB97M-V's solvation. The separate reactants are the cluster alone, and the etchant with its waters, each at 1 mol/L but for water, which is pure. Every method's barrier is along the path whose top is the lowest found by ωB97M-V, though it may start from a minimum beside that path, and every method's highest free energy is on that same path, which needn't be the lowest by the other methods. These calculations missed their check against measurements. ωB97M-V's barriers are 13 kJ/mol (17%) off on average for molecules in water, and order 49 of 53 clearly different pairs rightly, but its differences are about as far off as the measured ones are large. Against films' etch rates it's 27 kJ/mol (30%) off for Si, Ge and their compounds, and 44 (54%) too low for metals' oxides. It orders only 24 of 35 clear pairs of films rightly, and wrongly makes nitride faster than silica in dilute HF, and Ge slower than Si in H₂O₂.", "The etchant's parts start together, and the cost of bringing them together from a dilute bath is left out."], "members": [{"member": "Ge(SiH₃)₃–H", "ωB97M-V": 164.3, "PBE0-D3(BJ)": 158.1, "r²SCAN-D4": 148.7, "LC-ωPBE-D3(BJ)": 173.3, "ωB97M-V in C-PCM": 163.0}, {"member": "Ge(GeH₃)₃–H", "ωB97M-V": 162.0, "PBE0-D3(BJ)": 154.1, "r²SCAN-D4": 144.7, "LC-ωPBE-D3(BJ)": 169.6, "ωB97M-V in C-PCM": 164.2}], "agreement": {"margin": 4.0, "all methods": {"on_each_member's_sign": {"agree": 2, "disagree": 0}, "on_each_pair's_order": {"agree": 0, "disagree": 0, "too_close_to_tell": 1}}, "PBE0-D3(BJ) against ωB97M-V": {"on_each_member's_sign": {"agree": 2, "disagree": 0}, "on_each_pair's_order": {"agree": 0, "disagree": 0, "too_close_to_tell": 1}, "mean_difference": -7.05, "mean_absolute_difference_as_percent_of_the_mean_size": 4.3, "mean_absolute_difference_in_changes_between_members_as_percent_of_their_mean_size": null}, "r²SCAN-D4 against ωB97M-V": {"on_each_member's_sign": {"agree": 2, "disagree": 0}, "on_each_pair's_order": {"agree": 0, "disagree": 0, "too_close_to_tell": 1}, "mean_difference": -16.5, "mean_absolute_difference_as_percent_of_the_mean_size": 10.1, "mean_absolute_difference_in_changes_between_members_as_percent_of_their_mean_size": null}, "LC-ωPBE-D3(BJ) against ωB97M-V": {"on_each_member's_sign": {"agree": 2, "disagree": 0}, "on_each_pair's_order": {"agree": 0, "disagree": 0, "too_close_to_tell": 1}, "mean_difference": 8.3, "mean_absolute_difference_as_percent_of_the_mean_size": 5.1, "mean_absolute_difference_in_changes_between_members_as_percent_of_their_mean_size": null}, "ωB97M-V in C-PCM against ωB97M-V": {"on_each_member's_sign": {"agree": 2, "disagree": 0}, "on_each_pair's_order": {"agree": 0, "disagree": 0, "too_close_to_tell": 1}, "mean_difference": 0.45, "mean_absolute_difference_as_percent_of_the_mean_size": 1.1, "mean_absolute_difference_in_changes_between_members_as_percent_of_their_mean_size": null}}}]}